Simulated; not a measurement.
{"film": "amorphous In–Ga–Zn oxide (In:Ga:Zn = 5:1:6)", "defect": "a doubly ionised oxygen vacancy", "series": "Oxygen vacancies in whole cells of amorphous In–Ga–Zn oxides, from film to film", "method": "Plane-wave PAW DFT in our DFT code, at the one k-point (¼, ¼, ¼) and at the film's own fixed lattice. r²SCAN found the structures, with the middle of a smooth cutoff at 330 eV in the searches and then at 540 eV. HSE06, DD-PBE0 and HISS are single points at those structures, at 510 eV. DD-PBE0 has 1/ε∞ = 0.256 of exact exchange, by the film's calculated ε∞, and HISS is a double range-separated hybrid. An even number of electrons was relaxed without spin, and then tested for a lower magnetic state in r²SCAN, but not in the hybrids. \"HSE06, relaxed\" has each structure converged again in HSE06. The search alone was at the k-point (½, ½, ½). A site is named by the metals about its O in the perfect film. A vacancy's site is the O's place that is left over when all O are matched to those by the least movement. The vacancy was relaxed at every O, and again with each near O halfway into it. Further starts came from a learned potential, which relaxed nine hard shakes at every O, and annealed the 16 lowest sites for 16 ps at up to 900 K. The neutral vacancy was relaxed at every O and about the lowest ionised forms, with metals drawn together, but had no anneal of its own, which may raise the level. A neutral form counts only if it keeps its electrons, though one that gives them to the conduction band may lie lower. A minimum or a hop wasn't kept if its atoms that move over 0.5 Å (16 or more, for a neutral form) form a chain across the cell, and so join their own images. A glass can relax for good when it's disturbed. So at low or limiting minima the defect was undone and the film relaxed, and any gain of over 0.05 eV was added back there, and at each minimum that is nearer to that film than to the first. That test can miss a gain, so a low site may still owe some of its depth to one. It can also find a gain that a form hadn't taken, which puts that form too high. A vacancy's O was put back in its own place and in other holes, 24 of them for the lowest sites. Hops between those minima were then tried in rounds, the likeliest to carry the flow first, by nudged elastic bands, and each saddle was converged and relaxed down both sides. It gets the lesser of their gains, and lies no lower than either. A converged elastic band also joins its own ends, at its top, and a low one that failed to was run longer, with twice the images. A band can step over a narrow saddle or a gain, or pass through a minimum or a hop that spans the cell, and so may join its ends too low. A minimum's chain across the cell was counted from the first film. But once the search had ended, up to two refused minima of charge +2 were tested further, if they lay over 0.05 eV under the lowest and had no chain as counted from a film that had relaxed for good. Each was kept if it stayed that low after more tests for a gain, and also after allowing for its change against plain vacancies in a cell four times as large. A gain that those tests found was also added back at any kept minimum that is nearer to its film than to every earlier one. The long-range barrier is the top of the lowest way that was found from a site to its own periodic image, over the cell's lowest site, without the zero-point energy. The diffusivity D is that of one defect in equilibrium on the whole periodic network, as the mean of three axes. The search aims at the lowest way in any direction, so D is often that of one channel, which repeats from cell to cell. Rates are from harmonic transition-state theory with quantum modes and no thermal expansion, times Skodje and Truhlar's tunnelling factor for a parabolic barrier. A prefactor is one saddle's rate divided by exp(−barrier/kT), so it includes the zero-point energy, which the barrier leaves out. Every method's rate has r²SCAN's prefactor, in which any other mode within 15 cm⁻¹ of zero counts as 15. The modes are the whole cell's, at the search's settings. A site's share of the time includes its vibrations' free energy, and a rate from the lowest site counts only for that site's share. Only the sites and saddles that matter most were converged at 540 eV, and have their own hybrids and modes. The rest keep the search's energies, moved as those moved on average, though a hybrid can reorder them by a few tenths of an eV. A linear fit of ours, of the hybrids' energies to interatomic distances, then picked any further minima of charge +2 that a hybrid might put under the lowest, and up to three of those were converged too. One was passed over if it lay in another relaxed film, or if its own or a neighbour's undoing showed a gain in r²SCAN, or by that fit one of over half its depth in a hybrid. No value is the fit's. It also picked saddles to converge, where their assumed heights made a hybrid's way across seem too low or too high. A step's free energy is never taken as lower than that of either end. Where unconverged minima more than halved D in that way, the weightiest were converged too. A missed hop would make D too low, and a missed deeper site too high. A real film also has rarer and deeper sites than one cell, and other defects that trap, so fewer defects should move more slowly there. A formation energy has the Fermi level at the same method's conduction edge, with the atoms at rest, counts O from ½O₂ and H from ½H₂, and has Kumagai and Oba's correction for a charge's images, as the mean over the cell's converged structures at that charge. The level is the Fermi level at which the lowest forms that were found at the two charges tie, wherever they lie in the cell. It's counted from that edge, so one in the gap is negative. D is the vacancy's, as the net flow of O that it carries, and not a tracer's. D at the edge is for the Fermi level at the conduction edge, if the ionised vacancy freely becomes the cell's lowest neutral one, which is assumed not to move. That one's hops would raise it, and a lower neutral form would lower it. It leaves out the charge +1, and the change in vibrations between those two. In, Ga and Zn count as bonded to O within 2.65, 2.35 and 2.5 Å, and to H within 2.45, 2.2 and 2.25. A bond to O is broken or made if it passes that by 0.15 Å on both sides.", "film's_making": "The film is modelled by 7 cubic, periodic and stoichiometric cells of 162 atoms, with no surface and no hydrogen of their own. A learned potential cooled each from a melt, at 10 K/ps from 1,900 to 700 K, at no pressure. 1 more of this film's cells was dropped for beginning to crystallise. r²SCAN relaxed the cells to zero pressure, though a cube keeps a shear stress of about 1 GPa, and aged them: it put a vacancy (neutral, and +2) or a proton at each O, or a hydride beside each metal atom, relaxed, undid that and relaxed again, and kept any form that was over 0.04 eV lower with no O–O or metal–metal bond. A wider search can still find lower ones. A sputtered or ALD film isn't made so, and its structure may differ.", "known_errors": "An ionised vacancy's change fills much of so small a cell, so one cell's figures are rough. In six cells of different compositions, r²SCAN's search went on with more starts at every O, about 65% more hops and a longer anneal at 1,000 K. That found a lower way across in three, by 0.10 to 0.32 eV, and moved the barrier by 0.13 eV (root mean square; 9%) and D at 300 °C by 0.9 of a decade. In 12 cells the lowest site and the two weightiest saddles were converged again in a cell eight times as large, in r²SCAN at the lower cutoff and with no new search. The heights of 19 saddles moved by 0.27 eV (root mean square; 19% of the mean barrier), and by up to 0.8, while 5 didn't converge. None of those cells was of lowered density. A minimum that is nearer to several relaxed films than to the first takes the greatest of their gains, which may be too much. At the search's own sites every method takes r²SCAN's gain, which the lowest has in about a third of the cells. Some of a site's depth in a hybrid may be a gain of the film's that r²SCAN lacks. The remaining tests were of single hops in such films. At the full cutoff and with opposite finite differences, 12 hops' r²SCAN prefactors moved by 0.08 of a decade (root mean square; 20%), but the harmonic approximation itself wasn't tested. At the same structures, 31 r²SCAN barriers differed in VASP by 0.05 eV (root mean square; 6%). Against the RPA at the same structures, 36 barriers of defects with H were on average 12% lower in r²SCAN, and 7 to 8% in HSE06 and DD-PBE0, while HISS's scattered by 12%. For 24 of bare vacancies, the root mean square difference was 5% in HSE06 and DD-PBE0, 10% in r²SCAN and 14% in HISS.", "lab_check": "We found no measured barrier or rate that is known to be this defect's, so these values are unchecked. Models of films' anneals and transistors' drift that were built on like calculations have missed their tests against measurements.", "cell": {"name": "cell 6", "atoms": "In30 Ga6 Zn36 O90", "side_Å": 12.75, "film's_density_g/cm³": 6.14, "defects_per_cm³": "5e+20"}, "search": "691 relaxations and 630 tried hops gave 426 minima and 216 saddles that were kept. Of those, 8 sites and 12 tops were converged at 540 eV and kept, which in r²SCAN at 300 °C have 91% of the defect's time and 64% of the resistance. The main ones are given.", "lowest_sites": [{"site": "O 161 (InGaZn)", "film's_change": {"furthest_move": "Zn by 1.57 Å", "move_over_0.5_Å": "4 Zn, 5 O, 1 Ga and 1 In", "bonds_broken": "3 In–O and 7 Zn–O", "bonds_made": "4 In–O, 1 Ga–O and 5 Zn–O"}, "over_the_lowest_eV": {"r²SCAN": 0.0, "HSE06": 0.14, "DD-PBE0": 0.14, "HISS": 0.23, "HSE06, relaxed": 0.14}, "share_of_the_defect's_time_in_r²SCAN": {"100 °C": "41%", "400 °C": "26%"}}, {"site": "O 161 (InGaZn)", "film's_change": {"furthest_move": "Zn by 1.61 Å", "move_over_0.5_Å": "4 Zn, 8 O, 1 Ga and 1 In", "bonds_broken": "3 In–O and 8 Zn–O", "bonds_made": "5 In–O, 1 Ga–O and 7 Zn–O"}, "over_the_lowest_eV": {"r²SCAN": 0.01, "HSE06": 0.19, "DD-PBE0": 0.19, "HISS": 0.33, "HSE06, relaxed": 0.2}, "share_of_the_defect's_time_in_r²SCAN": {"100 °C": "50%", "400 °C": "31%"}}, {"site": "O 118 (In3)", "film's_change": {"furthest_move": "O by 1.05 Å", "move_over_0.5_Å": "4 O, 1 Ga, 2 Zn and 3 In", "bonds_broken": "1 In–O, 1 Ga–O and 3 Zn–O", "bonds_made": "5 In–O, 1 Ga–O and 2 Zn–O"}, "over_the_lowest_eV": {"r²SCAN": 0.07, "HSE06": 0.0, "DD-PBE0": 0.0, "HISS": 0.0, "HSE06, relaxed": 0.0}, "share_of_the_defect's_time_in_r²SCAN": {"100 °C": "0%", "400 °C": "0%"}}], "lowest_way_across_in_r²SCAN": {"steps": 15, "sites": "O 127 (In3Zn), O 142 (In3), O 118 (In3), O 107 (In4), O 119 (In2Zn2), O 127 (In3Zn)"}, "limiting_steps": [{"step": "O moves into the vacancy", "top": "a saddle", "sites": ["In3", "In3"], "O_moves_Å": 1.84, "film's_change": {"furthest_move": "O by 1.84 Å", "move_over_0.5_Å": "3 O and 1 In", "bonds_broken": "3 In–O", "bonds_made": "4 In–O"}, "moving_O's_metals": "In at 2.05 Å (6 O), In at 2.05 Å (5 O), In at 2.07 Å (5 O)", "atoms_within_3.5_Å_of_the_moving_O_xyz": "O 0.00 0.00 0.00; In -0.82 0.92 -1.63; In 2.02 0.23 -0.26; In -0.18 -1.07 1.76; O 1.33 0.60 -2.31; O 2.00 -0.51 1.80; O -2.23 -1.07 1.37; O -0.44 0.73 2.82; In -0.32 2.78 1.08; O -0.06 2.84 -0.99; O -1.83 -0.82 -2.39; In -2.80 -1.69 -0.57; O -1.19 -3.12 -0.97", "imaginary_wavenumber_cm⁻¹": 120, "over_the_lowest_site_eV": {"r²SCAN": 0.87, "HSE06": 0.96, "DD-PBE0": 0.97, "HISS": 1.16, "HSE06, relaxed": 0.96}, "prefactor_from_r²SCAN's_lowest_site_THz": {"100 °C": 12.0, "200 °C": 12.0, "300 °C": 12.0, "400 °C": 12.0}, "share_of_the_network's_resistance_in_r²SCAN": {"100 °C": "25%", "400 °C": "18%"}}, {"step": "O moves into the vacancy", "top": "a saddle", "sites": ["In3", "In4"], "O_moves_Å": 1.81, "film's_change": {"furthest_move": "O by 1.81 Å", "move_over_0.5_Å": "3 O and 1 In", "bonds_broken": "3 In–O", "bonds_made": "2 In–O"}, "moving_O's_metals": "In at 2.03 Å (5 O), In at 2.04 Å (5 O), In at 2.07 Å (5 O)", "atoms_within_3.5_Å_of_the_moving_O_xyz": "O 0.00 0.00 0.00; In -0.77 0.93 -1.63; In 2.01 0.34 -0.18; In -0.24 -0.97 1.81; O 1.30 0.75 -2.25; O 1.94 -0.40 1.88; O -2.29 -0.95 1.45; O -0.52 0.85 2.83; O -1.91 -0.75 -2.32; In -0.52 2.91 1.20; O -0.74 3.00 -0.88; In -2.88 -1.58 -0.49; O -1.27 -3.02 -0.89", "imaginary_wavenumber_cm⁻¹": 105, "over_the_lowest_site_eV": {"r²SCAN": 0.85, "HSE06": 0.91, "DD-PBE0": 0.92, "HISS": 1.05, "HSE06, relaxed": 0.9}, "prefactor_from_r²SCAN's_lowest_site_THz": {"100 °C": 2.9, "200 °C": 3.2, "300 °C": 3.3, "400 °C": 3.4}, "share_of_the_network's_resistance_in_r²SCAN": {"100 °C": "12%", "400 °C": "7%"}}, {"step": "the film rearranges about the defect", "top": "a saddle", "sites": ["In3Zn"], "O_moves_Å": 0.86, "film's_change": {"furthest_move": "O by 0.86 Å", "move_over_0.5_Å": "5 O", "bonds_broken": "1 In–O and 1 Zn–O", "bonds_made": "1 In–O"}, "moving_O's_metals": "In at 1.99 Å (5 O), In at 2.01 Å (5 O), In at 2.14 Å (6 O)", "atoms_within_3.5_Å_of_the_moving_O_xyz": "O 0.00 0.00 0.00; In -0.95 -0.95 -1.47; In -0.70 1.48 1.18; In 1.71 -1.27 -0.19; O 1.06 -0.83 -2.35; O 0.10 -2.73 -0.25; O -0.84 -0.59 2.74; O -1.26 2.58 -0.61; O 2.87 0.49 -0.43; O 1.05 1.61 2.30; In 1.73 1.17 -2.27; In -0.41 -2.53 1.77; O 1.70 -1.82 1.94; O -3.43 0.22 -0.28", "imaginary_wavenumber_cm⁻¹": 54, "over_the_lowest_site_eV": {"r²SCAN": 0.86, "HSE06": 0.83, "DD-PBE0": 0.83, "HISS": 0.83, "HSE06, relaxed": 0.82}, "prefactor_from_r²SCAN's_lowest_site_THz": {"100 °C": 9.6, "300 °C": 12.0, "400 °C": 13.0}, "share_of_the_network's_resistance_in_r²SCAN": {"100 °C": "12%", "400 °C": "6%"}}, {"step": "the film rearranges about the defect", "top": "a saddle", "sites": ["In2Zn2"], "O_moves_Å": 0.6, "film's_change": {"furthest_move": "In by 1.09 Å", "move_over_0.5_Å": "1 In and 1 O", "bonds_broken": "2 In–O", "bonds_made": "1 In–O"}, "moving_O's_metals": "Zn at 2.02 Å (5 O), In at 2.03 Å (5 O), In at 2.20 Å (5 O)", "atoms_within_3.5_Å_of_the_moving_O_xyz": "O 0.00 0.00 0.00; Zn -1.59 -0.38 -1.19; In 1.65 -0.51 -1.08; In -0.05 0.45 2.16; O -2.69 0.42 0.20; O 1.68 1.59 1.59; O -1.18 -1.24 2.28; In 0.48 2.84 0.27; In -0.40 -2.80 0.76; O 1.64 -2.49 0.34; O 1.12 0.90 -2.70; O -1.02 2.36 1.82; O -0.86 -1.62 -2.61; O 3.43 -0.23 -0.02; O -2.38 -2.51 0.20; O -1.11 3.16 -1.00", "imaginary_wavenumber_cm⁻¹": 100, "over_the_lowest_site_eV": {"r²SCAN": 0.88, "HSE06": 1.11, "DD-PBE0": 1.12, "HISS": 1.36, "HSE06, relaxed": 1.1}, "prefactor_from_r²SCAN's_lowest_site_THz": {"100 °C": 80.0, "200 °C": 74.0, "300 °C": 71.0, "400 °C": 69.0}, "share_of_the_network's_resistance_in_r²SCAN": {"100 °C": "3%", "400 °C": "3%"}, "sets_the_barrier_in": ["r²SCAN"]}, {"step": "the film rearranges about the defect", "top": "a saddle", "sites": ["In3Zn"], "O_moves_Å": 0.72, "film's_change": {"furthest_move": "In by 0.91 Å", "move_over_0.5_Å": "1 In and 1 O", "bonds_broken": "4 In–O", "bonds_made": "1 In–O"}, "moving_O's_metals": "Zn at 2.01 Å (4 O), In at 2.07 Å (5 O), In at 2.24 Å (5 O), In at 2.62 Å (6 O)", "atoms_within_3.5_Å_of_the_moving_O_xyz": "O 0.00 0.00 0.00; Zn -1.61 -0.66 -0.99; In 1.74 -0.39 -1.06; In -0.15 0.49 2.18; In 0.53 2.57 0.02; O -2.71 0.42 0.20; O 1.63 1.58 1.62; O -1.28 -1.20 2.34; O 2.19 1.80 -1.06; In -0.51 -2.86 0.97; O -1.01 2.43 1.78; O -1.08 -1.64 -2.63; O 1.24 0.16 -3.13; O 1.54 -2.83 1.08; O -2.42 -2.42 0.19; O 3.41 -0.44 0.18; O -1.20 3.12 -0.96", "imaginary_wavenumber_cm⁻¹": 81, "over_the_lowest_site_eV": {"r²SCAN": 0.8, "HSE06": 1.0, "DD-PBE0": 1.0, "HISS": 1.07, "HSE06, relaxed": 0.99}, "prefactor_from_r²SCAN's_lowest_site_THz": {"100 °C": 24.0, "200 °C": 26.0, "300 °C": 27.0, "400 °C": 28.0}, "share_of_the_network's_resistance_in_r²SCAN": {"100 °C": "1%", "400 °C": "1%"}, "sets_the_barrier_in": ["HSE06", "DD-PBE0", "HSE06, relaxed"]}, {"step": "the film rearranges about the defect", "top": "a saddle", "sites": ["In2Zn2"], "O_moves_Å": 0.42, "film's_change": {"furthest_move": "In by 0.81 Å", "move_over_0.5_Å": "1 In", "bonds_broken": "1 In–O and 1 Zn–O", "bonds_made": "1 In–O"}, "moving_O's_metals": "In at 2.11 Å (5 O), In at 2.22 Å (5 O), In at 2.23 Å (5 O)", "atoms_within_3.5_Å_of_the_moving_O_xyz": "O 0.00 0.00 0.00; In 1.53 1.23 -0.78; In 0.52 -1.76 1.24; In -0.60 0.99 1.90; O -1.19 -1.13 2.25; O 1.22 2.05 1.50; In -1.95 -1.27 -1.73; O 1.34 -2.73 -0.32; Zn -0.86 1.42 -2.77; O -3.27 -0.11 -0.57; O -2.25 2.09 1.33; O 3.13 -0.05 -1.25; O 1.00 1.62 -2.82; O -1.77 2.56 -1.49; O -2.10 -2.77 -0.32", "imaginary_wavenumber_cm⁻¹": 66, "over_the_lowest_site_eV": {"r²SCAN": 0.93, "HSE06": 0.96, "DD-PBE0": 0.97, "HISS": 1.13, "HSE06, relaxed": 0.96}, "prefactor_from_r²SCAN's_lowest_site_THz": {"100 °C": 4.3, "200 °C": 4.6, "300 °C": 4.8, "400 °C": 5.0}, "share_of_the_network's_resistance_in_r²SCAN": {"100 °C": "0%", "400 °C": "0%"}, "sets_the_barrier_in": ["HISS"]}], "long-range_barrier_eV": {"r²SCAN": 0.88, "HSE06": 1.0, "DD-PBE0": 1.0, "HISS": 1.13, "HSE06, relaxed": 0.98}, "its_range_across_methods": {"eV": 0.24, "percent_of_their_mean": 24}, "that_barrier_plus_the_lowest_site's_formation_energy_eV": {"r²SCAN": 2.8, "HSE06": 2.99, "DD-PBE0": 3.67, "HISS": 4.05, "HSE06, relaxed": 3.06}, "plainly_relaxed_vacancies_over_the_lowest_site_in_r²SCAN_eV": {"least": 0.11, "median": 1.26}, "level_(+2/0)_between_the_lowest_forms,_from_the_conduction_edge_eV": {"r²SCAN": 0.38, "HSE06": 0.23, "DD-PBE0": -0.1, "HISS": -0.09, "HSE06, relaxed": 0.2}, "diffusivity": {"100 °C": {"log10_of_D_in_cm²/s": {"r²SCAN": -13.4, "HSE06": -13.3, "DD-PBE0": -13.4, "HISS": -14.5, "HSE06, relaxed": -13.2}, "range_in_decades": 1.3, "log10_of_D_at_the_edge": {"r²SCAN": -13.4, "HSE06": -13.3, "DD-PBE0": -15.8, "HISS": -16.9, "HSE06, relaxed": -13.2}}, "200 °C": {"log10_of_D_in_cm²/s": {"r²SCAN": -10.9, "HSE06": -10.8, "DD-PBE0": -10.9, "HISS": -11.5, "HSE06, relaxed": -10.7}, "range_in_decades": 0.8, "log10_of_D_at_the_edge": {"r²SCAN": -10.9, "HSE06": -10.8, "DD-PBE0": -12.5, "HISS": -13.3, "HSE06, relaxed": -10.7}}, "300 °C": {"log10_of_D_in_cm²/s": {"r²SCAN": -9.3, "HSE06": -9.2, "DD-PBE0": -9.3, "HISS": -9.6, "HSE06, relaxed": -9.2}, "range_in_decades": 0.5, "log10_of_D_at_the_edge": {"r²SCAN": -9.3, "HSE06": -9.2, "HSE06, relaxed": -9.2}}, "400 °C": {"log10_of_D_in_cm²/s": {"r²SCAN": -8.3, "HSE06": -8.2, "DD-PBE0": -8.2, "HISS": -8.4, "HSE06, relaxed": -8.1}, "range_in_decades": 0.3, "log10_of_D_at_the_edge": {"r²SCAN": -8.3, "HSE06": -8.2, "DD-PBE0": -8.8, "HISS": -9.3, "HSE06, relaxed": -8.1}}}, "Arrhenius_fit_of_D": {"activation_energy_eV": {"r²SCAN": 0.86, "HSE06": 0.85, "DD-PBE0": 0.86, "HISS": 1.02, "HSE06, relaxed": 0.85}, "log10_of_D0_in_cm²/s": {"r²SCAN": -1.8, "HSE06": -1.8, "DD-PBE0": -1.8, "HISS": -0.7, "HSE06, relaxed": -1.7}}, "notes": ["The defect was undone at 43 minima of charge +2, and the film gained under 0.05 eV at each."], "run_times": ["rough r²SCAN relaxations of a search, in our DFT code, 179 runs (162 atoms): 50 to 1,028 s each on 4 vCPUs (AMD EPYC, Intel Xeon).", "rough r²SCAN searches for saddles, from guesses or nudged elastic bands, with their descents, in our DFT code, 270 runs (161 atoms): 99 to 4,145 s each on 4 vCPUs (AMD EPYC, Intel Xeon).", "r²SCAN relaxation and single point, in our DFT code, 8 runs (161 atoms): 152 to 256 s each on 8 vCPUs (AMD EPYC).", "single points in HSE06, DD-PBE0, HISS, with the search for lower states, in our DFT code, 20 runs (161 atoms): 39 to 97 s each on one H100.", "HSE06 relaxation and single point, in our DFT code, 8 runs (161 atoms): 23 to 57 s each on one H100.", "the whole cell's rough r²SCAN force constants, by finite differences, in our DFT code, 7 runs (161 atoms): 6,262 to 12,878 s each on 4 vCPUs (AMD EPYC, Intel Xeon).", "the whole cell's rough r²SCAN force constants, by finite differences, in our DFT code, 13 runs (161 atoms): 120 to 153 s each on one H100.", "r²SCAN saddle search and single point, in our DFT code, 12 runs (161 atoms): 161 to 611 s each on 8 vCPUs (AMD EPYC, Intel Xeon).", "HSE06 saddle search and single point, in our DFT code, 12 runs (161 atoms): 27 to 40 s each on one H100.", "the molecule O₂ in each method, in our DFT code (2 atoms): 66 s on one H200."]}